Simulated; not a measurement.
{"series": "Thermal ALD from Cu(dmap)2 and AlCl3 and then H2", "what_changes": "the film or its face", "about": "These values are gathered from the members' own records, and the series may have further members that aren't given here. A pair of members is compared in the methods that have both. The methods disagree on it if two put it in opposite orders, each by more than any stated margin, and it's otherwise too close to tell if one is within that margin. Signs are counted likewise. A percentage is null where the mean size is within the margin. Agreement between methods doesn't show that they're right.", "quantities": [{"quantity": "the lowest temperature at which one dose of the precursor by itself leaves a C atom a nm² in broken ligands, in K", "methods_and_checks": ["Our own mean-field simulations of thermal ALD on one face of the film, every 25 °C from 50 to 650 °C, with rate constants from plane-wave DFT: rev-vdW-DF2's structures and vibrations, and each functional's single points. Doses are 10 Pa of the precursor for 2 s and 100 Pa of each co-reactant for 10 s. optB88-vdW is close kin to rev-vdW-DF2, and RPBE has no dispersion, which can give a molecule a false barrier to landing. The model has only the film's own surface and buries free carbon only where a quantity says so, so it can miss the decomposition that ends a real window. It assumes that by-products never return, so that an uphill cycle can run, that a dose of Si or B limits itself, and that just one layer of a compound film can react in a cycle, and mixes freely. It also assumes that H and a co-reactant's own species don't crowd the precursor's, though in DFT's layers they do. Many windows rest on that, so a note gives rev-vdW-DF2's value with shared crowding where it differs. Each cycle has its own list of steps, whose choice can change a carbon-bearing precursor's growth hundreds of times, and decide whether there is any. A full layer can jam, since a step's products need their whole size in it, which can give a false lack of growth. Growth can be very sensitive to those sizes: making one residue 7% smaller cut one cycle's a hundredfold, and giving fragments that differ only in H their own sizes, in place of one, moved some onsets by over 200 K, in several functionals alike. Growth counts as the film's where it's near its composition, the precursor doesn't go on depositing with its residues, and no one foreign solid stays favoured, with over one atom a nm² of its foreign elements on the face, through all the doses (in unlimited growth, the precursor's) of the last cycle, or of most of the last ones where they swing. One usually is after some dose, so a real film may be impure. Growth doesn't count as self-limited where a longer dose of the precursor, or of a co-reactant with Al or Zn, was found to raise the deposit steeply, to several layers. All four functionals put every checked deposition from a halide, a carbonyl or RuO4 too far uphill, by about half of its enthalpy's mean size, so a lack of growth, or etching, may be false even where they agree. This model missed our pass mark against published processes (70% of each outcome right, and temperatures within 50 K, better than guessing their median and 75% in order). So did an earlier version, whose cases guided its changes. It ran at its own doses, on flat faces, and is fitted to no case, but wasn't built blind to any. Growth counted, self-limited or not, at any temperature that the paper tried, unless one foreign solid stayed favoured. The figures are rev-vdW-DF2's. Its new cases are too few for a pass. Of 6 processes that grew the metal, it grew it in 3, but all of those are just old cases with one more dose. In 6 that grew an oxide or a nitride, it grew no metal, but nothing else either. For 7 precursors, its temperatures of decomposition were a mean 219 K from the published ones (42% of the absolute temperature; +162 K with its sign), or 120 K (23%; +40 K) if their carbon can become graphite, against 85 K for guessing their median. Many of the published ones are only upper bounds, and one is disputed. On the old cases, which are no test of the changes, it grew the metal in 19 of the 24 that did (RPBE in 4, and rev-vdW-DF2 in 2 if every adsorbate crowds every other), and wrongly in 3 of the 11 that didn't. It was off by 78 K (16%; +58 K) in 18 lowest reported temperatures of growth, against 47 K for guessing, and by 267 K (50%; +255 K) in 8 of decomposition, or 126 K (24%; +37 K) with graphite, against 86 K. Temperatures outside 50 to 650 °C count as those ends, and without graphite 9 of the 15 precursors didn't decompose below 650 °C. Most of the processes that grew the metal burn the ligands of Ru, Rh or Ir, and none confirms the model's growth from a chloride, or of a silicide or an aluminide. The model also missed our pass mark on published processes for Co, Cu, Ni, Pt, W and four nitrides, with no silicide or aluminide among them. They were listed beforehand, but the model was then changed after runs on closely related cycles, and a few weren't calculated. In rev-vdW-DF2 it grew the metal in 13 of 15 that did (7 if every adsorbate crowds every other, and 4 in RPBE), though two of those were only a Cu precursor's own decomposition. The count stayed at 13 until more of nitrogen's steps were added, which made it 14, but that came after these results had been seen, so the gain is no test. It grew the metal in just 2 of 12 more that had been set aside as poorer tests. It grew a conducting nitride in 2 of 10 that did, and only from 450 °C. Of 28 that gave an oxide, another nitride or nothing, it wrongly grew the conductor in 11 (4 with that crowding), and nothing in 14. With O₂ or O₃ as the only co-reactant, all 12 processes of Co, Cu, Ni and W really gave oxides, but it gave the metal in 7. It was off by a mean 122 K (23% of the absolute temperature; +89 K with its sign) in 11 lowest reported temperatures of growth, most of all on the nitrides, against 79 K for guessing their median. In 11 temperatures of decomposition, many only bounds and none on Cu or Ni, it was off by 264 K (51%; +264 K), or 135 K (26%; +84 K) with graphite, against 66 K. Those figures count as 650 °C the 2 that didn't grow below that, and the 7 that didn't decompose (1 with graphite)."], "members": [{"member": "η₂-CuAl(001)", "note": "None up to 923 K in RPBE. With shared crowding, 573 K. Any metal from the precursor by itself grows at this compound face's rates, though it would soon cover the face, so such growth may be false. As the precursor lands, a ligand already lets go of much of its hold on the metal, so its binding includes that, and its first barriers aren't those of the whole molecule. Whether a search finds such a form is partly chance, and can make similar precursors' binding differ by over 2 eV. The precursor's carbon has no sink in the model's main runs, so any that stays shuts the face, and limits the growth by assumption. A lack of deposition by the precursor alone, or a window's upper end, is therefore no sign that it's stable. In the other limit, if its carbon can also become graphite with no barrier, which may be too easy, the precursor alone first goes on depositing at 175 °C in rev-vdW-DF2. Only bare C atoms and chains become graphite, so any other fragments can jam the face, and delay that by over 100 K. Near or below the simulated amounts of O*, DFT's layers rebuild the face or react, so their saturation is unsure, and a real face may go on reacting.", "rev-vdW-DF2": 523.0, "r²SCAN+rVV10": 523.0, "optB88-vdW": 523.0}, {"member": "θ-CuAl₂(001)", "note": "Perhaps lower in RPBE. With shared crowding, 398 K. As the precursor lands, a ligand already lets go of much of its hold on the metal, so its binding includes that, and its first barriers aren't those of the whole molecule. Whether a search finds such a form is partly chance, and can make similar precursors' binding differ by over 2 eV. The precursor's carbon has no sink in the model's main runs, so any that stays shuts the face, and limits the growth by assumption. A lack of deposition by the precursor alone, or a window's upper end, is therefore no sign that it's stable. In the other limit, if its carbon can also become graphite with no barrier, which may be too easy, the precursor alone still stops up to 650 °C in rev-vdW-DF2. Other residues, or fragments that don't reach bare C, can still shut the face, so that is no sign of stability either. Near or below the simulated amounts of Cu*, dmap* and O*, DFT's layers rebuild the face or react, so their saturation is unsure, and a real face may go on reacting.", "rev-vdW-DF2": 423.0, "r²SCAN+rVV10": 423.0, "optB88-vdW": 448.0, "RPBE": 323.0}, {"member": "θ-CuAl₂(101)", "note": "None up to 923 K in RPBE. With shared crowding, none. As the precursor lands, a ligand already lets go of much of its hold on the metal, so its binding includes that, and its first barriers aren't those of the whole molecule. Whether a search finds such a form is partly chance, and can make similar precursors' binding differ by over 2 eV. The precursor's carbon has no sink in the model's main runs, so any that stays shuts the face, and limits the growth by assumption. A lack of deposition by the precursor alone, or a window's upper end, is therefore no sign that it's stable. In the other limit, if its carbon can also become graphite with no barrier, which may be too easy, the precursor alone still stops up to 650 °C in rev-vdW-DF2. Other residues, or fragments that don't reach bare C, can still shut the face, so that is no sign of stability either. Near or below the simulated amounts of Cu*, dmap* and O*, DFT's layers rebuild the face or react, so their saturation is unsure, and a real face may go on reacting.", "rev-vdW-DF2": 423.0, "r²SCAN+rVV10": 423.0, "optB88-vdW": 398.0}], "agreement": {"margin": 25.0, "all methods but RPBE": {"on_each_member's_sign": {"agree": 3, "disagree": 0}, "on_each_pair's_order": {"agree": 2, "disagree": 0, "too_close_to_tell": 1}}, "all methods": {"on_each_member's_sign": {"agree": 3, "disagree": 0}, "on_each_pair's_order": {"agree": 2, "disagree": 0, "too_close_to_tell": 1}}, "r²SCAN+rVV10 against rev-vdW-DF2": {"on_each_member's_sign": {"agree": 3, "disagree": 0}, "on_each_pair's_order": {"agree": 2, "disagree": 0, "too_close_to_tell": 1}, "mean_difference": 0.0, "mean_absolute_difference_as_percent_of_the_mean_size": 0.0, "mean_absolute_difference_in_changes_between_members_as_percent_of_their_mean_size": 0.0}, "optB88-vdW against rev-vdW-DF2": {"on_each_member's_sign": {"agree": 3, "disagree": 0}, "on_each_pair's_order": {"agree": 2, "disagree": 0, "too_close_to_tell": 1}, "mean_difference": 0.0, "mean_absolute_difference_as_percent_of_the_mean_size": 3.7, "mean_absolute_difference_in_changes_between_members_as_percent_of_their_mean_size": 50.0}}}, {"quantity": "the width of the film's window of self-limited growth up to 400 °C, in K (25 for each temperature in it)", "methods_and_checks": ["Our own mean-field simulations of thermal ALD on one face of the film, every 25 °C from 50 to 650 °C, with rate constants from plane-wave DFT: rev-vdW-DF2's structures and vibrations, and each functional's single points. Doses are 10 Pa of the precursor for 2 s and 100 Pa of each co-reactant for 10 s. optB88-vdW is close kin to rev-vdW-DF2, and RPBE has no dispersion, which can give a molecule a false barrier to landing. The model has only the film's own surface and buries free carbon only where a quantity says so, so it can miss the decomposition that ends a real window. It assumes that by-products never return, so that an uphill cycle can run, that a dose of Si or B limits itself, and that just one layer of a compound film can react in a cycle, and mixes freely. It also assumes that H and a co-reactant's own species don't crowd the precursor's, though in DFT's layers they do. Many windows rest on that, so a note gives rev-vdW-DF2's value with shared crowding where it differs. Each cycle has its own list of steps, whose choice can change a carbon-bearing precursor's growth hundreds of times, and decide whether there is any. A full layer can jam, since a step's products need their whole size in it, which can give a false lack of growth. Growth can be very sensitive to those sizes: making one residue 7% smaller cut one cycle's a hundredfold, and giving fragments that differ only in H their own sizes, in place of one, moved some onsets by over 200 K, in several functionals alike. Growth counts as the film's where it's near its composition, the precursor doesn't go on depositing with its residues, and no one foreign solid stays favoured, with over one atom a nm² of its foreign elements on the face, through all the doses (in unlimited growth, the precursor's) of the last cycle, or of most of the last ones where they swing. One usually is after some dose, so a real film may be impure. Growth doesn't count as self-limited where a longer dose of the precursor, or of a co-reactant with Al or Zn, was found to raise the deposit steeply, to several layers. All four functionals put every checked deposition from a halide, a carbonyl or RuO4 too far uphill, by about half of its enthalpy's mean size, so a lack of growth, or etching, may be false even where they agree. This model missed our pass mark against published processes (70% of each outcome right, and temperatures within 50 K, better than guessing their median and 75% in order). So did an earlier version, whose cases guided its changes. It ran at its own doses, on flat faces, and is fitted to no case, but wasn't built blind to any. Growth counted, self-limited or not, at any temperature that the paper tried, unless one foreign solid stayed favoured. The figures are rev-vdW-DF2's. Its new cases are too few for a pass. Of 6 processes that grew the metal, it grew it in 3, but all of those are just old cases with one more dose. In 6 that grew an oxide or a nitride, it grew no metal, but nothing else either. For 7 precursors, its temperatures of decomposition were a mean 219 K from the published ones (42% of the absolute temperature; +162 K with its sign), or 120 K (23%; +40 K) if their carbon can become graphite, against 85 K for guessing their median. Many of the published ones are only upper bounds, and one is disputed. On the old cases, which are no test of the changes, it grew the metal in 19 of the 24 that did (RPBE in 4, and rev-vdW-DF2 in 2 if every adsorbate crowds every other), and wrongly in 3 of the 11 that didn't. It was off by 78 K (16%; +58 K) in 18 lowest reported temperatures of growth, against 47 K for guessing, and by 267 K (50%; +255 K) in 8 of decomposition, or 126 K (24%; +37 K) with graphite, against 86 K. Temperatures outside 50 to 650 °C count as those ends, and without graphite 9 of the 15 precursors didn't decompose below 650 °C. Most of the processes that grew the metal burn the ligands of Ru, Rh or Ir, and none confirms the model's growth from a chloride, or of a silicide or an aluminide. The model also missed our pass mark on published processes for Co, Cu, Ni, Pt, W and four nitrides, with no silicide or aluminide among them. They were listed beforehand, but the model was then changed after runs on closely related cycles, and a few weren't calculated. In rev-vdW-DF2 it grew the metal in 13 of 15 that did (7 if every adsorbate crowds every other, and 4 in RPBE), though two of those were only a Cu precursor's own decomposition. The count stayed at 13 until more of nitrogen's steps were added, which made it 14, but that came after these results had been seen, so the gain is no test. It grew the metal in just 2 of 12 more that had been set aside as poorer tests. It grew a conducting nitride in 2 of 10 that did, and only from 450 °C. Of 28 that gave an oxide, another nitride or nothing, it wrongly grew the conductor in 11 (4 with that crowding), and nothing in 14. With O₂ or O₃ as the only co-reactant, all 12 processes of Co, Cu, Ni and W really gave oxides, but it gave the metal in 7. It was off by a mean 122 K (23% of the absolute temperature; +89 K with its sign) in 11 lowest reported temperatures of growth, most of all on the nitrides, against 79 K for guessing their median. In 11 temperatures of decomposition, many only bounds and none on Cu or Ni, it was off by 264 K (51%; +264 K), or 135 K (26%; +84 K) with graphite, against 66 K. Those figures count as 650 °C the 2 that didn't grow below that, and the 7 that didn't decompose (1 with graphite)."], "members": [{"member": "η₂-CuAl(001)", "note": "Any metal from the precursor by itself grows at this compound face's rates, though it would soon cover the face, so such growth may be false. As the precursor lands, a ligand already lets go of much of its hold on the metal, so its binding includes that, and its first barriers aren't those of the whole molecule. Whether a search finds such a form is partly chance, and can make similar precursors' binding differ by over 2 eV. The precursor's carbon has no sink in the model's main runs, so any that stays shuts the face, and limits the growth by assumption. A lack of deposition by the precursor alone, or a window's upper end, is therefore no sign that it's stable. In the other limit, if its carbon can also become graphite with no barrier, which may be too easy, the precursor alone first goes on depositing at 175 °C in rev-vdW-DF2. Only bare C atoms and chains become graphite, so any other fragments can jam the face, and delay that by over 100 K. At 125 to 150 °C in RPBE the cycles don't settle, but swing, and their mean is given. Such swings need the model's uniform layer, and may not be real. Near or below the simulated amounts of Cl* and O*, DFT's layers rebuild the face or react, so their saturation is unsure, and a real face may go on reacting.", "rev-vdW-DF2": 0.0, "r²SCAN+rVV10": 0.0, "optB88-vdW": 0.0, "RPBE": 0.0}, {"member": "θ-CuAl₂(001)", "note": "As the precursor lands, a ligand already lets go of much of its hold on the metal, so its binding includes that, and its first barriers aren't those of the whole molecule. Whether a search finds such a form is partly chance, and can make similar precursors' binding differ by over 2 eV. The precursor's carbon has no sink in the model's main runs, so any that stays shuts the face, and limits the growth by assumption. A lack of deposition by the precursor alone, or a window's upper end, is therefore no sign that it's stable. In the other limit, if its carbon can also become graphite with no barrier, which may be too easy, the precursor alone still stops up to 650 °C in rev-vdW-DF2. Other residues, or fragments that don't reach bare C, can still shut the face, so that is no sign of stability either. Near or below the simulated amounts of Cu*, dmap*, Cl* and O*, DFT's layers rebuild the face or react, so their saturation is unsure, and a real face may go on reacting.", "rev-vdW-DF2": 0.0, "r²SCAN+rVV10": 0.0, "optB88-vdW": 0.0, "RPBE": 0.0}, {"member": "θ-CuAl₂(101)", "note": "As the precursor lands, a ligand already lets go of much of its hold on the metal, so its binding includes that, and its first barriers aren't those of the whole molecule. Whether a search finds such a form is partly chance, and can make similar precursors' binding differ by over 2 eV. The precursor's carbon has no sink in the model's main runs, so any that stays shuts the face, and limits the growth by assumption. A lack of deposition by the precursor alone, or a window's upper end, is therefore no sign that it's stable. In the other limit, if its carbon can also become graphite with no barrier, which may be too easy, the precursor alone still stops up to 650 °C in rev-vdW-DF2. Other residues, or fragments that don't reach bare C, can still shut the face, so that is no sign of stability either. At 125 and 175 °C in RPBE the cycles don't settle, but swing, and their mean is given. Such swings need the model's uniform layer, and may not be real. Near or below the simulated amounts of Cu*, dmap*, Cl* and O*, DFT's layers rebuild the face or react, so their saturation is unsure, and a real face may go on reacting.", "rev-vdW-DF2": 0.0, "r²SCAN+rVV10": 0.0, "optB88-vdW": 0.0, "RPBE": 0.0}], "agreement": {"margin": 25.0, "all methods but RPBE": {"on_each_member's_sign": {"agree": 0, "disagree": 0, "too_close_to_tell": 3}, "on_each_pair's_order": {"agree": 0, "disagree": 0, "too_close_to_tell": 3}}, "all methods": {"on_each_member's_sign": {"agree": 0, "disagree": 0, "too_close_to_tell": 3}, "on_each_pair's_order": {"agree": 0, "disagree": 0, "too_close_to_tell": 3}}, "r²SCAN+rVV10 against rev-vdW-DF2": {"on_each_member's_sign": {"agree": 0, "disagree": 0, "too_close_to_tell": 3}, "on_each_pair's_order": {"agree": 0, "disagree": 0, "too_close_to_tell": 3}, "mean_difference": 0.0, "mean_absolute_difference_as_percent_of_the_mean_size": null, "mean_absolute_difference_in_changes_between_members_as_percent_of_their_mean_size": null}, "optB88-vdW against rev-vdW-DF2": {"on_each_member's_sign": {"agree": 0, "disagree": 0, "too_close_to_tell": 3}, "on_each_pair's_order": {"agree": 0, "disagree": 0, "too_close_to_tell": 3}, "mean_difference": 0.0, "mean_absolute_difference_as_percent_of_the_mean_size": null, "mean_absolute_difference_in_changes_between_members_as_percent_of_their_mean_size": null}, "RPBE against rev-vdW-DF2": {"on_each_member's_sign": {"agree": 0, "disagree": 0, "too_close_to_tell": 3}, "on_each_pair's_order": {"agree": 0, "disagree": 0, "too_close_to_tell": 3}, "mean_difference": 0.0, "mean_absolute_difference_as_percent_of_the_mean_size": null, "mean_absolute_difference_in_changes_between_members_as_percent_of_their_mean_size": null}}}]}